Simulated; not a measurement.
{"formula": "CaAl2B28", "space_group": "P1", "property": "orbital make-up of the electronic states", "method": {"name": "r²SCAN, with Löwdin's projections of the states", "program": "our DFT code", "known_error": "In our tests on 61 crystals, our DFT code and VASP agreed within 0.05 eV on a centre and 1 point on a share nine times in ten, but another choice of orbitals often changes a share by 10 to 60% of itself, and typically moves a centre by 0.1 eV, or by 0.3 for an early metal's d and 0.7 for a metal's p."}, "notes": ["Our DFT code projects the states on free atoms' orbitals, made orthogonal by Löwdin's method, and our own script averages over energy, so counts and shares are approximate.", "A shell's centre is the mean energy of the middle 80% of its filled states, over all its element's atoms, and its marks are the means around their 10% and 90% points. Its count includes its share of the bonds, so a formally empty shell has one too.", "Energies are from the valence-band top, and states are counted down to −17 eV. A shell may have gaps between its marks, so its centre is a mean and needn't be a level. Weight in a distant band can pull a mark far out, and the centre too.", "The shares of the highest filled and the lowest empty state are means over any states that are degenerate with them. Those within 0.3 eV can differ, since a flatter band nearby can outweigh that state.", "The rest of the states lies in shells that aren't named, such as most elements' outer s, or in no orbital, as between the atoms. Most metals' empty p shells aren't projected on, so their neighbours' counts and shares take in part of that weight.", "The empty d shell of Ca is projected on for the shares, and not for the counts.", "The d shell of Ca is wide enough to take in part of the neighbours' states, so its weight in the filled states can be too high."], "values": {"filled_shells": {"Al 3p": {"electrons_per_atom": 1.3, "centre_eV": -7.59, "lower_mark_eV": -13.3, "upper_mark_eV": -2.5}, "B 2p": {"electrons_per_atom": 2.4, "centre_eV": -4.82, "lower_mark_eV": -11.1, "upper_mark_eV": -1.2}}, "shares_within_0.3_eV_of_the_valence_band_top_percent": {"B 2p": 92, "Ca 3d": 1, "Al 3p": 1, "the rest": 5}, "shares_within_0.3_eV_of_the_conduction_band_bottom_percent": {"B 2p": 44, "Al 3p": 16, "Ca 3d": 4, "the rest": 36}, "shares_of_the_highest_filled_state_percent": {"B 2p": 93, "Al 3p": 3, "Ca 3d": 1, "the rest": 3}, "shares_of_the_lowest_empty_state_percent": {"B 2p": 47, "Al 3p": 15, "Ca 3d": 7, "the rest": 31}}, "structure": {"cell": {"a": 7.219, "b": 7.221, "c": 10.951, "alpha": 103.19, "beta": 101, "gamma": 111.19}, "sites": [["Ca", "1a", -0.001, 0.001, 0.0027], ["Ca", "1a", 0.2029, 0.4708, 0.2692], ["Al", "1a", 0.5594, 0.1821, 0.6188], ["Al", "1a", 0.5858, 0.4742, 0.8871], ["Al", "1a", 0.6202, 0.7693, 0.153], ["Al", "1a", 0.9386, 0.5248, 0.5815], ["B", "1a", 0.1976, 0.6002, 0.7769], ["B", "1a", 0.1992, 0.2538, 0.4367], ["B", "1a", 0.1993, 0.0945, 0.2757], ["B", "1a", 0.2009, 0.7591, 0.9365], ["B", "1a", 0.2181, 0.1121, 0.5499], ["B", "1a", 0.218, 0.3615, 0.7995], ["B", "1a", 0.2229, 0.615, 0.0527], ["B", "1a", 0.2283, 0.8652, 0.3008], ["B", "1a", 0.2301, 0.3697, 0.9679], ["B", "1a", 0.2387, 0.8718, 0.4673], ["B", "1a", 0.3502, 0.61, 0.9299], ["B", "1a", 0.3564, 0.1122, 0.4258], ["B", "1a", 0.3665, 0.2794, 0.7102], ["B", "1a", 0.3683, 0.6792, 0.6808], ["B", "1a", 0.3722, 0.5211, 0.5263], ["B", "1a", 0.3755, 0.0217, 0.0265], ["B", "1a", 0.3771, 0.1821, 0.1865], ["B", "1a", 0.3782, 0.7884, 0.2145], ["B", "1a", 0.3997, 0.2849, 0.0525], ["B", "1a", 0.4057, 0.7887, 0.551], ["B", "1a", 0.5111, 0.5193, 0.6792], ["B", "1a", 0.5129, 0.0218, 0.1824], ["B", "1a", 0.5584, 0.19, 0.9691], ["B", "1a", 0.5612, 0.9415, 0.7215], ["B", "1a", 0.5627, 0.4445, 0.2221], ["B", "1a", 0.567, 0.6973, 0.4708], ["B", "1a", 0.5668, 0.1792, 0.8095], ["B", "1a", 0.5755, 0.6892, 0.314], ["B", "1a", 0.6158, 0.7812, 0.9607], ["B", "1a", 0.6266, 0.7729, 0.8007], ["B", "1a", 0.6286, 0.0248, 0.0509], ["B", "1a", 0.6279, 0.5267, 0.5514], ["B", "1a", 0.6322, 0.2879, 0.4614], ["B", "1a", 0.6335, 0.2752, 0.3023], ["B", "1a", 0.6774, 0.4439, 0.0928], ["B", "1a", 0.6875, 0.9495, 0.5919], ["B", "1a", 0.7915, 0.1799, 0.2203], ["B", "1a", 0.792, 0.6859, 0.7218], ["B", "1a", 0.8205, 0.6796, 0.0622], ["B", "1a", 0.8182, 0.4449, 0.2459], ["B", "1a", 0.8169, 0.2842, 0.0856], ["B", "1a", 0.8251, 0.1905, 0.5585], ["B", "1a", 0.8205, 0.9488, 0.7466], ["B", "1a", 0.8231, 0.7889, 0.5892], ["B", "1a", 0.8378, 0.3582, 0.8423], ["B", "1a", 0.8415, 0.8555, 0.3467], ["B", "1a", 0.9623, 0.6011, 0.8063], ["B", "1a", 0.9606, 0.0951, 0.305], ["B", "1a", 0.9711, 0.1025, 0.4724], ["B", "1a", 0.9724, 0.6033, 0.9723], ["B", "1a", 0.9722, 0.3529, 0.7235], ["B", "1a", 0.9762, 0.853, 0.2239], ["B", "1a", 0.9922, 0.2121, 0.8363], ["B", "1a", 0.9927, 0.3721, 0.9951], ["B", "1a", 0.9968, 0.7099, 0.3366], ["B", "1a", 1.0004, 0.864, 0.4958]], "relaxed_in": "r²SCAN", "starting_structure": "a guess, made by putting other elements into another crystal's structure, and relaxing or resizing it with learned potentials"}, "ground_state": {"method": "r²SCAN", "program": "our DFT code", "energy_above_hull_meV_per_atom": 0, "magnetic_order": "none"}, "notes_on_the_results": {"notes": ["The remaining notes are on the crystal's structure and ground state.", "At its size, the gap in r²SCAN is typically 20 to 40% too narrow, by our tests, and can be under half the real one."]}, "run_times": {"this_property": ["Our DFT code, r²SCAN single point with density of states, 2 runs (62 atoms, 48 k-points, 486-point k-mesh for the density of states): 6.0 to 6.8 min each on 16 vCPUs (AMD EPYC).", "Of these, the runs added for the analysis of the shells (methods run: r²SCAN) used 1.8 vCPU-hours.", "Of these, the runs added for the analysis of the band edges (methods run: r²SCAN) used 95 vCPU-minutes.", "A calculation may also rest on runs that weren't added for it."]}}